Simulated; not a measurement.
{"material": "Fm-3m TaN(100) on I-4 BPO₄(100)", "family": "metals on semiconductors and insulators", "design": {"substrate": "BPO4", "film": "TaN Fm-3m", "fit": 1}, "method": "One abrupt interface between two stoichiometric slabs in vacuum, at 0 K, with the film strained to the substrate. Indices are on the axes of each space group's standard setting. Each crystal was relaxed beforehand in r²SCAN+rVV10 in VASP. The learned potential PET-MAD ranked its faces and endings, and with D3 chose the arrangement, and but for magnetic metals and some other magnets set the film's thinning and inner displacements and each slab's far face, which DFT holds as they are. r²SCAN+rVV10 in our DFT code (PAW, 480 eV, dipole correction) relaxed up to 6 Å on each side of the interface, and the same atoms of each slab alone, for up to three pairs of endings. The values are those of the pair with the highest work of separation less the cost of its two cuts, which is the potential's less what the bare slabs gain in DFT. Band edges are those of the unstrained bulk crystals in HSE06, plus any spin–orbit shift from r²SCAN in VASP, lined up by the atoms' potentials in each slab's middle, and followed to the interface along any field there.", "check_against_measurements": {"summary": "The barriers were compared with published measurements on 249 pairs, whatever face was measured and with a pair's two barriers related by its measured gap, and were 0.45 eV off for electrons and 0.53 for holes (root mean square), with the largest misses on wide gaps. Their differences between two substrates under one metal beat predicting none, though for electrons only narrowly without the gaps of over 5 eV, but those between two metals on one substrate didn't: they were 0.44 eV off against 0.38, though 70% of those measured at 0.2 eV or more had the right sign. The works were compared with those of 62 pairs, mostly from liquid drops on ceramics or glass and then raised by 28% (the median by which the solid metals' calculated surface energies exceed their liquids' measured surface tensions), and were 0.76 J/m² too high on average, most of all on nitrides, SiC and diamond, and their differences were worse than predicting none (1.04 against 0.54 J/m²). The dipole is unchecked. Where two metals' barriers were calculated to differ by 0.65 eV or more, the measured difference was typically a third of that, so a ranking of metals is the calculation's, and may not hold in real contacts. The 25 electron barriers that were calculated at 0.6 eV or less, with 1.5 eV or more for holes, were 0.5 eV too low on average. About a fifth of the library was added after this comparison: most of its magnets, ordered alloys and semimetals, every crystal of over 24 atoms, and those with Pr, Nd or a noble gas. Eleven electron barriers with those metals, seven of them Cr's, were then 0.77 eV off, or 0.43 without Cr on BN, which was 2.2 eV too low. Three more were stopped unfinished.", "properties": {"electron barrier": {"bar": "missed, with an error in a change of substrate of 0.63 eV, against a bar of 0.40 and 1.31 for predicting no change", "least_change_taken_as_resolved": "0.65 eV"}, "hole barrier": {"bar": "missed, with an error in a change of substrate of 0.80 eV, against a bar of 0.40 and 1.71 for predicting no change", "least_change_taken_as_resolved": "0.8 eV"}}, "failed": {"a barrier's change between two metals on one substrate": "an error of 0.44 eV, against a bar of 0.40 and 0.38 for predicting no change", "work of separation": "an error in a change of 1.04 J/m², against a bar of 0.45 and 0.54 for predicting no change"}}, "known_limit": "Against measurements of liquid metals on crystals with a gap, this method's works of separation did worse than predicting no change. They are those of ideal, clean faces, and can be many times the measured ones, above all on diamond, SiC and nitrides. Our DFT code often warns that a k-mesh, which is shifted off Γ, lacks the crystal's symmetry. For 107 bulk crystals with that warning, the HSE06 gaps were within 0.1 eV of VASP's. Its effect on the slabs is untested.", "warnings": ["Nothing tests how far the two crystals would react in time, or whether this interface could be grown. Other faces, endings or oxygen contents can give very different values."], "caution": "Some of these results are doubtful; see the notes after them.", "substrate": {"formula": "BPO4", "space_group": "I-4", "lattice_lengths_A": [4.308, 4.308, 6.648], "face": "(100)", "cells_in_the_ending": 1, "outer_planes_before_relaxing": "O, O at 0.5 Å, BP at 1.1 Å, O at 1.7 Å (the cut goes through a plane of O₂, and leaves it partly filled, with O)", "on_the_relaxed_bare_face": "each element's outermost atom lies at a depth of 0.0 Å for O, 1.0 Å for P and 1.5 Å for B", "hse06_gap_eV": 9.64, "r2scan_rvv10_gap_without_spin_orbit_coupling_eV": 8.28, "spin_orbit_coupling_included": false, "bare_ionisation_energy_eV": 11.68, "bare_electron_affinity_eV": 2.04}, "film": {"formula": "TaN", "space_group": "Fm-3m", "lattice_lengths_A": [4.389, 4.389, 4.389], "face": "(100)", "cells_in_the_ending": 1, "outer_planes_before_relaxing": "TaN, TaN at 2.2 Å", "on_the_relaxed_bare_face": "each element's outermost atom lies at a depth of 0.0 Å for N and 0.4 Å for Ta", "note": "The lattice lengths are the unstrained crystal's, and the bare levels the strained film's.", "bare_work_function_eV": 2.98}, "fit": "6 cells of TaN(100) on 2 of BPO₄(100), with [001] along [010], in 57.3 Å² and 180 atoms; the film is strained by +1.0% and −1.8% in the plane and +0.5% along its normal", "values": {"electron_barrier_eV": 2.92, "hole_barrier_eV": 6.72, "work_of_separation_J_per_m2": 0.88, "shortest_distance_across_A": 2.04, "interface_dipole_eV": -1.98}, "standard_errors": {}, "definitions": {"electron_barrier_eV": "The substrate's conduction edge less the Fermi level.", "hole_barrier_eV": "The Fermi level less the substrate's valence edge.", "work_of_separation_J_per_m2": "The energy to part the interface into two relaxed slabs, with the film still strained.", "shortest_distance_across_A": "The shortest distance between an atom of the substrate and one of the film.", "interface_dipole_eV": "How far joining raises the film's levels against the substrate's, from where a common vacuum level puts them."}, "search": ["the learned potential PET-MAD, with D3's dispersion, relaxed 32 placings, and has a work of separation of 0.95 J/m² for this one", "BPO₄ ends, before relaxing and in one cell of its face, in O, O at 0.5 Å, BP at 1.1 Å, O at 1.7 Å (the cut goes through a plane of O₂, and leaves it partly filled, with O)", "TaN ends, before relaxing and in one cell of its face, in TaN, TaN at 2.2 Å"], "other_endings": [], "bonding": "shortest distance across 2.04 Å (Ta–O, the film's atom first); contacts within 1.17 times their covalent radii and 0.7 Å of both atoms' shortest: Ta–O 7.0 per nm² at 2.04–2.75 Å, Ta–B 1.7 per nm² at 2.57 Å", "structure": {"cell_A": [[4.308, 0.0, 0.0], [0.0, 13.297, 0.0], [0.0, 0.0, 48.0]], "symbols": "O O B P O O O O B P O O O O B P O O O O B P O O O O B P O O O O B P O O O O B P O O O O B P O O O O B P O O O O B P O O O O B P O O O O B P O O O O B P O O O O B P O O O O B P O O O O B P O O O O B P O O O O B P O O Ta N Ta N Ta N Ta N Ta N Ta N Ta N Ta N Ta N Ta N Ta N Ta N Ta N Ta N Ta N Ta N Ta N Ta N Ta N Ta N Ta N Ta N Ta N Ta N Ta N Ta N Ta N Ta N Ta N Ta N Ta N Ta N Ta N Ta N Ta N Ta N", "substrate_atoms": 108, "positions_from_the_learned_potential_A": [[2.77, 2.58, 7.45], [0.93, 0.88, 8.05], [0.09, 0.28, 8.94], [2.16, 1.77, 8.48], [3.11, 0.65, 9.14], [0.59, 5.86, 9.67], [1.56, 2.47, 9.75], [3.19, 4.14, 10.16], [2.15, 3.3, 10.75], [4.29, 4.97, 10.8], [1.11, 4.14, 11.38], [2.77, 2.51, 11.83], [3.69, 5.83, 11.91], [1.04, 0.82, 12.33], [4.31, 0.0, 12.96], [2.15, 1.67, 12.95], [3.27, 0.82, 13.57], [0.62, 5.83, 13.99], [1.53, 2.51, 14.07], [3.2, 4.14, 14.49], [2.15, 3.32, 15.11], [0.0, 4.99, 15.11], [1.11, 4.14, 15.73], [2.77, 2.51, 16.15], [3.69, 5.83, 16.22], [1.04, 0.82, 16.64], [0.0, 0.0, 17.26], [2.15, 1.66, 17.26], [3.27, 0.82, 17.88], [0.62, 5.83, 18.3], [1.53, 2.51, 18.37], [3.2, 4.14, 18.8], [2.15, 3.32, 19.42], [0.0, 4.99, 19.42], [1.11, 4.14, 20.04], [2.77, 2.51, 20.46], [3.69, 5.83, 20.53], [1.04, 0.82, 20.95], [4.31, 13.29, 21.53], [2.17, 1.65, 21.55], [3.28, 0.8, 22.2], [0.61, 5.85, 22.64], [1.52, 2.45, 22.7], [3.13, 4.16, 23.03], [2.12, 3.32, 23.67], [4.27, 4.94, 23.66], [1.05, 4.1, 24.33], [2.83, 2.57, 24.73], [3.56, 5.73, 24.85], [1.65, 0.51, 25.46], [0.32, 0.27, 25.53], [2.53, 1.75, 25.96], [3.89, 1.08, 26.35], [2.07, 2.5, 27.14], [2.77, 9.22, 7.45], [0.93, 7.53, 8.05], [0.09, 6.93, 8.94], [2.16, 8.42, 8.48], [3.11, 7.3, 9.14], [0.59, 12.5, 9.67], [1.56, 9.12, 9.75], [3.19, 10.79, 10.16], [2.15, 9.95, 10.75], [4.29, 11.62, 10.8], [1.11, 10.79, 11.38], [2.77, 9.15, 11.83], [3.69, 12.48, 11.91], [1.04, 7.46, 12.33], [4.31, 6.65, 12.96], [2.15, 8.31, 12.95], [3.27, 7.47, 13.57], [0.62, 12.48, 13.99], [1.53, 9.15, 14.07], [3.2, 10.79, 14.49], [2.15, 9.97, 15.11], [0.0, 11.63, 15.11], [1.11, 10.79, 15.73], [2.77, 9.15, 16.15], [3.69, 12.48, 16.22], [1.04, 7.47, 16.64], [0.0, 6.65, 17.26], [2.15, 8.31, 17.26], [3.27, 7.47, 17.88], [0.62, 12.48, 18.3], [1.53, 9.15, 18.37], [3.2, 10.79, 18.8], [2.15, 9.97, 19.42], [0.0, 11.63, 19.42], [1.11, 10.79, 20.04], [2.77, 9.15, 20.46], [3.69, 12.48, 20.53], [1.04, 7.47, 20.95], [4.29, 6.66, 21.53], [2.16, 8.31, 21.56], [3.26, 7.47, 22.21], [0.66, 12.44, 22.58], [1.55, 9.16, 22.71], [3.22, 10.78, 23.25], [2.15, 9.93, 23.77], [0.09, 11.62, 23.7], [1.15, 10.77, 24.4], [2.64, 9.07, 24.87], [3.96, 12.59, 24.86], [0.88, 7.32, 25.29], [3.95, 6.82, 25.55], [1.89, 8.33, 25.99], [3.05, 7.36, 26.48], [1.18, 9.09, 27.04], [2.7, 0.16, 40.19], [0.55, 0.16, 40.55], [0.56, 0.25, 38.26], [2.71, 0.25, 38.01], [2.69, 0.18, 35.79], [0.54, 0.17, 36.0], [0.54, 0.13, 33.8], [2.69, 0.39, 33.54], [2.69, 0.36, 31.33], [0.54, 0.12, 31.58], [0.5, 0.18, 29.41], [2.66, 0.25, 29.06], [2.7, 4.59, 40.19], [0.55, 4.59, 40.55], [0.56, 4.68, 38.26], [2.71, 4.68, 38.01], [2.69, 4.61, 35.79], [0.54, 4.6, 36.0], [0.54, 4.57, 33.8], [2.7, 4.82, 33.54], [2.69, 4.77, 31.35], [0.54, 4.56, 31.57], [0.54, 4.72, 29.41], [2.69, 4.66, 29.07], [0.55, 2.38, 40.19], [2.7, 2.38, 40.55], [2.71, 2.47, 38.26], [0.56, 2.47, 38.01], [0.54, 2.4, 35.79], [2.69, 2.38, 36.0], [2.68, 2.59, 33.79], [0.53, 2.34, 33.55], [0.53, 2.36, 31.34], [2.69, 2.58, 31.55], [2.53, 2.47, 29.28], [0.36, 2.48, 29.16], [2.7, 9.02, 40.19], [0.55, 9.03, 40.55], [0.56, 9.11, 38.26], [2.71, 9.12, 38.01], [2.69, 9.05, 35.79], [0.54, 9.03, 36.0], [0.56, 9.0, 33.79], [2.71, 9.25, 33.53], [2.72, 9.2, 31.32], [0.56, 8.99, 31.52], [0.72, 9.13, 29.24], [2.89, 9.09, 29.12], [0.55, 6.81, 40.19], [2.7, 6.81, 40.55], [2.71, 6.9, 38.26], [0.56, 6.9, 38.01], [0.54, 6.83, 35.79], [2.69, 6.82, 36.0], [2.7, 7.02, 33.8], [0.55, 6.77, 33.53], [0.56, 6.81, 31.32], [2.71, 7.01, 31.56], [2.74, 6.84, 29.38], [0.6, 6.92, 29.05], [0.55, 11.24, 40.19], [2.7, 11.24, 40.55], [2.71, 11.33, 38.26], [0.56, 11.33, 38.01], [0.54, 11.26, 35.79], [2.69, 11.25, 36.0], [2.7, 11.45, 33.79], [0.54, 11.2, 33.52], [0.55, 11.21, 31.32], [2.7, 11.45, 31.57], [2.7, 11.38, 29.39], [0.55, 11.33, 29.04]], "relaxed_positions_A": [[2.77, 2.58, 7.45], [0.93, 0.88, 8.05], [0.09, 0.28, 8.94], [2.16, 1.77, 8.48], [3.11, 0.65, 9.14], [0.59, 5.86, 9.67], [1.56, 2.47, 9.75], [3.19, 4.14, 10.16], [2.15, 3.3, 10.75], [4.29, 4.97, 10.8], [1.11, 4.14, 11.38], [2.77, 2.51, 11.83], [3.69, 5.83, 11.91], [1.04, 0.82, 12.33], [4.31, 0.0, 12.96], [2.15, 1.67, 12.95], [3.27, 0.82, 13.57], [0.62, 5.83, 13.99], [1.53, 2.51, 14.07], [3.2, 4.14, 14.49], [2.15, 3.32, 15.11], [0.0, 4.99, 15.11], [1.11, 4.14, 15.73], [2.77, 2.51, 16.15], [3.69, 5.83, 16.22], [1.04, 0.82, 16.64], [0.0, 0.0, 17.26], [2.15, 1.66, 17.26], [3.27, 0.82, 17.88], [0.62, 5.83, 18.3], [1.53, 2.51, 18.37], [3.2, 4.14, 18.8], [2.15, 3.32, 19.42], [0.0, 4.99, 19.42], [1.11, 4.14, 20.04], [2.77, 2.51, 20.46], [3.69, 5.83, 20.53], [1.04, 0.82, 20.95], [4.31, 13.29, 21.56], [2.16, 1.66, 21.56], [3.27, 0.81, 22.19], [0.59, 5.91, 22.73], [1.52, 2.53, 22.63], [3.22, 4.2, 23.03], [2.21, 3.35, 23.62], [4.32, 4.96, 23.8], [1.18, 4.09, 24.3], [2.94, 2.43, 24.52], [3.71, 5.48, 25.11], [1.62, 0.58, 25.48], [0.3, 0.3, 25.57], [2.53, 1.84, 25.86], [3.85, 1.14, 26.37], [2.03, 2.85, 26.79], [2.77, 9.22, 7.45], [0.93, 7.53, 8.05], [0.09, 6.93, 8.94], [2.16, 8.42, 8.48], [3.11, 7.3, 9.14], [0.59, 12.5, 9.67], [1.56, 9.12, 9.75], [3.19, 10.79, 10.16], [2.15, 9.95, 10.75], [4.29, 11.62, 10.8], [1.11, 10.79, 11.38], [2.77, 9.15, 11.83], [3.69, 12.48, 11.91], [1.04, 7.46, 12.33], [4.31, 6.65, 12.96], [2.15, 8.31, 12.95], [3.27, 7.47, 13.57], [0.62, 12.48, 13.99], [1.53, 9.15, 14.07], [3.2, 10.79, 14.49], [2.15, 9.97, 15.11], [0.0, 11.63, 15.11], [1.11, 10.79, 15.73], [2.77, 9.15, 16.15], [3.69, 12.48, 16.22], [1.04, 7.47, 16.64], [0.0, 6.65, 17.26], [2.15, 8.31, 17.26], [3.27, 7.47, 17.88], [0.62, 12.48, 18.3], [1.53, 9.15, 18.37], [3.2, 10.79, 18.8], [2.15, 9.97, 19.42], [0.0, 11.63, 19.42], [1.11, 10.79, 20.04], [2.77, 9.15, 20.46], [3.69, 12.48, 20.53], [1.04, 7.47, 20.95], [4.3, 6.66, 21.61], [2.14, 8.33, 21.58], [3.26, 7.49, 22.2], [0.62, 12.46, 22.58], [1.55, 9.25, 22.66], [3.38, 10.64, 23.36], [2.16, 9.88, 23.85], [0.13, 11.62, 23.76], [1.32, 10.94, 24.38], [2.39, 8.93, 24.85], [3.96, 12.61, 24.89], [0.63, 7.3, 25.55], [4.41, 6.18, 26.23], [1.55, 8.46, 26.09], [2.58, 7.76, 26.93], [0.72, 9.57, 26.69], [2.41, 0.89, 39.75], [0.26, 0.89, 40.12], [0.27, 0.98, 37.83], [2.42, 0.98, 37.57], [2.41, 0.91, 35.35], [0.25, 0.9, 35.57], [0.25, 0.84, 33.35], [2.4, 1.15, 33.15], [2.39, 1.13, 30.95], [0.25, 0.84, 31.13], [0.18, 0.9, 29.03], [2.33, 0.89, 28.67], [2.41, 5.32, 39.75], [0.26, 5.33, 40.12], [0.27, 5.41, 37.83], [2.42, 5.42, 37.57], [2.41, 5.35, 35.35], [0.25, 5.33, 35.57], [0.25, 5.28, 33.33], [2.41, 5.57, 33.14], [2.4, 5.54, 30.91], [0.24, 5.23, 31.1], [0.23, 5.54, 28.72], [2.38, 5.32, 28.7], [0.26, 3.11, 39.75], [2.41, 3.11, 40.12], [2.43, 3.2, 37.83], [0.27, 3.2, 37.57], [0.25, 3.13, 35.35], [2.41, 3.11, 35.57], [2.4, 3.37, 33.35], [0.25, 3.05, 33.17], [0.23, 3.09, 30.95], [2.39, 3.34, 31.12], [2.32, 3.04, 28.94], [0.16, 3.2, 28.77], [2.41, 9.76, 39.75], [0.26, 9.76, 40.12], [0.27, 9.85, 37.83], [2.42, 9.85, 37.57], [2.41, 9.78, 35.35], [0.25, 9.76, 35.57], [0.26, 9.7, 33.34], [2.42, 10.01, 33.18], [2.43, 9.95, 30.98], [0.27, 9.69, 31.08], [0.33, 9.92, 28.87], [2.49, 9.84, 28.8], [0.26, 7.54, 39.75], [2.41, 7.54, 40.12], [2.43, 7.63, 37.83], [0.27, 7.63, 37.57], [0.25, 7.56, 35.35], [2.41, 7.55, 35.57], [2.42, 7.78, 33.34], [0.26, 7.48, 33.16], [0.27, 7.4, 30.95], [2.43, 7.76, 31.15], [2.45, 7.6, 28.96], [0.31, 7.74, 28.83], [0.26, 11.97, 39.75], [2.41, 11.97, 40.12], [2.43, 12.06, 37.83], [0.27, 12.06, 37.57], [0.25, 11.99, 35.35], [2.41, 11.98, 35.57], [2.41, 12.23, 33.36], [0.25, 11.92, 33.13], [0.25, 11.91, 30.92], [2.4, 12.19, 31.13], [2.41, 12.07, 29.04], [0.26, 12.08, 28.54]], "largest_force_eV_per_A": 0.111}, "notes_on_the_results": {"warnings": ["BPO₄'s bare levels, and so the dipole, are those of its partly filled plane, and may be far from a real surface's. So may the line-up, where the crystals hardly bond.", "The crystals have begun to react or mix, and the values include that. These atoms have lost at least half of their shortest bonds to their own crystal, and are bonded to the other: 1 O of BPO₄ (from B to Ta)."]}, "run_times": ["structure search with the learned potential PET-MAD and D3 (180 atoms): 542 s on 16 vCPUs (AMD EPYC).", "r²SCAN+rVV10 potentials and edges of a bulk crystal in our DFT code (6 atoms): 7 s on 16 vCPUs (AMD EPYC).", "HSE06 band edges of a bulk crystal in our DFT code (6 atoms): 7 s on 16 vCPUs (AMD EPYC).", "r²SCAN+rVV10 relaxation of a slab in our DFT code, 4 runs (72 to 180 atoms): 78 to 1,822 s each on 16 vCPUs (AMD EPYC).", "r²SCAN+rVV10 single point of a slab in our DFT code (180 atoms): 200 s on 60 vCPUs (AMD EPYC).", "r²SCAN+rVV10 single point of a slab in our DFT code, 2 runs (72 to 108 atoms): 105 to 108 s each on 16 vCPUs (AMD EPYC, Intel Xeon)."]}